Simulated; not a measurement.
{"material": "P-6m2 WN(0001) on P2/c Lu₂WO₆(001)", "family": "metals on semiconductors and insulators", "design": {"substrate": "Lu2WO6", "film": "WN", "fit": 1}, "method": "One abrupt interface between two stoichiometric slabs in vacuum, at 0 K, with the film strained to the substrate. Indices are on the axes of each space group's standard setting. Each crystal was relaxed beforehand in r²SCAN+rVV10 in VASP. The learned potential PET-MAD ranked its faces and endings, and with D3 chose the arrangement, and but for magnetic metals and some other magnets set the film's thinning and inner displacements and each slab's far face, which DFT holds as they are. r²SCAN+rVV10 in our DFT code (PAW, 480 eV, dipole correction) relaxed up to 6 Å on each side of the interface, and the same atoms of each slab alone, for up to three pairs of endings. The values are those of the pair with the highest work of separation less the cost of its two cuts, which is the potential's less what the bare slabs gain in DFT. Band edges are those of the unstrained bulk crystals in HSE06, plus any spin–orbit shift from r²SCAN in VASP, lined up by the atoms' potentials in each slab's middle, and followed to the interface along any field there.", "check_against_measurements": {"summary": "The barriers were compared with published measurements on 249 pairs, whatever face was measured and with a pair's two barriers related by its measured gap, and were 0.45 eV off for electrons and 0.53 for holes (root mean square), with the largest misses on wide gaps. Their differences between two substrates under one metal beat predicting none, though for electrons only narrowly without the gaps of over 5 eV, but those between two metals on one substrate didn't: they were 0.44 eV off against 0.38, though 70% of those measured at 0.2 eV or more had the right sign. The works were compared with those of 62 pairs, mostly from liquid drops on ceramics or glass and then raised by 28% (the median by which the solid metals' calculated surface energies exceed their liquids' measured surface tensions), and were 0.76 J/m² too high on average, most of all on nitrides, SiC and diamond, and their differences were worse than predicting none (1.04 against 0.54 J/m²). The dipole is unchecked. Where two metals' barriers were calculated to differ by 0.65 eV or more, the measured difference was typically a third of that, so a ranking of metals is the calculation's, and may not hold in real contacts. The 25 electron barriers that were calculated at 0.6 eV or less, with 1.5 eV or more for holes, were 0.5 eV too low on average. About a fifth of the library was added after this comparison: most of its magnets, ordered alloys and semimetals, every crystal of over 24 atoms, and those with Pr, Nd or a noble gas. Eleven electron barriers with those metals, seven of them Cr's, were then 0.77 eV off, or 0.43 without Cr on BN, which was 2.2 eV too low. Three more were stopped unfinished.", "properties": {"electron barrier": {"bar": "missed, with an error in a change of substrate of 0.63 eV, against a bar of 0.40 and 1.31 for predicting no change", "least_change_taken_as_resolved": "0.65 eV"}, "hole barrier": {"bar": "missed, with an error in a change of substrate of 0.80 eV, against a bar of 0.40 and 1.71 for predicting no change", "least_change_taken_as_resolved": "0.8 eV"}}, "failed": {"a barrier's change between two metals on one substrate": "an error of 0.44 eV, against a bar of 0.40 and 0.38 for predicting no change", "work of separation": "an error in a change of 1.04 J/m², against a bar of 0.45 and 0.54 for predicting no change"}}, "known_limit": "Against measurements of liquid metals on crystals with a gap, this method's works of separation did worse than predicting no change. They are those of ideal, clean faces, and can be many times the measured ones, above all on diamond, SiC and nitrides. Where our DFT code holds a lanthanide's 4f shell in the core, it uses pslibrary's PAW files with an added f projector. That projector was set by agreement with VASP, so a repeat in VASP isn't wholly independent.", "warnings": ["The 4f electrons of Lu are held in the core, as for a trivalent atom, by pslibrary's PAW files with an added f projector that was set by agreement with VASP.", "Only those faces of Lu₂WO₆ that have small cells were tried, so it may have one of lower energy.", "Nothing tests how far the two crystals would react in time, or whether this interface could be grown. Other faces, endings or oxygen contents can give very different values."], "caution": "Some of these results are doubtful; see the notes after them.", "substrate": {"formula": "Lu2WO6", "space_group": "P2/c", "lattice_lengths_A": [7.454, 5.209, 11.105], "face": "(001)", "cells_in_the_ending": 1, "outer_planes_before_relaxing": "LuO₂, WO₂ at 0.6 Å, Lu₂O₂ at 2.0 Å, O₂ at 2.4 Å", "on_the_relaxed_bare_face": "each element's outermost atom lies at a depth of 0.0 Å for O, 0.3 Å for Lu and 0.7 Å for W", "hse06_gap_eV": 4.74, "r2scan_rvv10_gap_without_spin_orbit_coupling_eV": 3.73, "spin_orbit_coupling_included": true, "bare_ionisation_energy_eV": 7.8, "bare_electron_affinity_eV": 3.06}, "film": {"formula": "WN", "space_group": "P-6m2", "lattice_lengths_A": [2.845, 2.845, 2.888], "face": "(0001)", "cells_in_the_ending": 1, "outer_planes_before_relaxing": "W, N at 1.4 Å, W at 2.9 Å", "on_the_relaxed_bare_face": "each element's outermost atom lies at a depth of 0.0 Å for W and 1.4 Å for N", "note": "The lattice lengths are the unstrained crystal's, and the bare levels the strained film's.", "bare_work_function_eV": 5.31}, "fit": "11 cells of WN(0001) on 2 of Lu₂WO₆(001), with [41-50] along [100], in 77.7 Å² and 232 atoms; the film is strained by +3.3% and −2.5% in the plane and −0.2% along its normal", "values": {"electron_barrier_eV": 0.99, "hole_barrier_eV": 3.75, "work_of_separation_J_per_m2": 3.18, "shortest_distance_across_A": 1.83, "interface_dipole_eV": 1.27}, "standard_errors": {}, "definitions": {"electron_barrier_eV": "The substrate's conduction edge less the Fermi level.", "hole_barrier_eV": "The Fermi level less the substrate's valence edge.", "work_of_separation_J_per_m2": "The energy to part the interface into two relaxed slabs, with the film still strained.", "shortest_distance_across_A": "The shortest distance between an atom of the substrate and one of the film.", "interface_dipole_eV": "How far joining raises the film's levels against the substrate's, from where a common vacuum level puts them."}, "search": ["the learned potential PET-MAD, with D3's dispersion, relaxed 128 placings of 4 pairs of endings, and has a work of separation of 2.72 J/m² for this one", "Lu₂WO₆ ends, before relaxing and in one cell of its face, in LuO₂, WO₂ at 0.6 Å, Lu₂O₂ at 2.0 Å, O₂ at 2.4 Å", "WN ends, before relaxing and in one cell of its face, in W, N at 1.4 Å, W at 2.9 Å"], "other_endings": ["in the same DFT with Lu₂WO₆ ending in O, LuO at 1.3 Å, WO₂ at 1.7 Å, Lu₂O₂ at 3.1 Å (the cut goes through a plane of LuO₂, and leaves it partly filled, with O), which ranks 0.79 J/m² behind: electron barrier 0.70 eV, hole barrier 4.04 eV, dipole +1.26 eV and work of separation 2.31 J/m², with a bare ionisation energy of 8.09 eV for Lu₂WO₆ and W–O nearest across (its joined cell's furthest atom, of O, moved 2.06 Å; less sure, for a rearranged joined cell, the start of a reaction or of mixing and an unsettled relaxation)", "in the same DFT with WN ending in N, W at 1.4 Å, N at 2.9 Å, which ranks 1.86 J/m² behind: electron barrier 2.60 eV, hole barrier 2.14 eV, dipole +1.43 eV and work of separation 1.30 J/m², with a bare work function of 7.09 eV for WN and N–O nearest across (its joined cell's furthest atom, of O, moved 1.40 Å; less sure, for a rearranged joined cell and the start of a reaction or of mixing)"], "bonding": "shortest distance across 1.83 Å (W–O, the film's atom first); contacts within 1.17 times their covalent radii and 0.7 Å of both atoms' shortest: W–O 12.9 per nm² at 1.83–2.30 Å, W–W 3.9 per nm² at 2.50–2.94 Å, W–Lu 2.6 per nm² at 2.88–2.96 Å", "structure": {"cell_A": [[0.0, 7.454, 0.0], [-10.417, 0.0, 0.0], [0.0, 0.0, 46.08]], "symbols": "O O Lu O W O O O Lu Lu O O W O O Lu O O O O Lu O W O O O Lu Lu O O W O O Lu O O O O Lu O W O O O Lu Lu O O W O O Lu O O O O Lu O W O O O Lu Lu O O W O O Lu O O O O Lu O W O O O Lu Lu O O W O O Lu O O O O Lu O W O O O Lu Lu O O W O O Lu O O O O Lu O W O O O Lu Lu O O W O O Lu O O O O Lu O W O O O Lu Lu O O W O O Lu O O N W N W N W N W N W N W N W N W N W N W N W N W N W N W N W N W N W N W N W N W N W N W N W N W N W N W N W N W N W N W N W N W N W N W N W N W N W N W N W N W N W N W N W N W", "substrate_atoms": 144, "positions_from_the_learned_potential_A": [[-1.51, 3.15, 7.16], [-0.17, 6.75, 7.06], [-3.35, 3.94, 7.29], [-2.87, 6.14, 7.32], [-3.96, 0.18, 7.69], [-4.04, 1.78, 6.91], [-4.93, 4.49, 8.82], [-2.47, 0.7, 8.93], [-1.01, 2.48, 9.04], [-1.29, 6.09, 8.95], [-2.5, 4.09, 9.35], [-4.99, 0.38, 9.28], [-3.96, 4.48, 10.6], [-4.46, 2.71, 10.56], [-2.81, 6.12, 10.66], [-3.53, 0.71, 10.95], [-0.18, 5.59, 10.99], [-1.83, 2.05, 11.27], [-3.39, 4.29, 12.36], [-5.04, 0.74, 12.54], [-1.64, 5.61, 12.65], [-2.41, 0.18, 12.92], [-1.28, 1.84, 13.01], [-0.73, 3.6, 13.01], [-0.19, 5.97, 14.22], [-2.7, 2.25, 14.27], [-4.25, 3.88, 14.48], [-3.97, 0.15, 14.48], [-2.7, 5.51, 14.7], [-0.19, 1.79, 14.75], [-1.28, 5.92, 15.96], [-0.73, 4.16, 15.96], [-2.41, 0.12, 16.05], [-1.64, 2.15, 16.32], [-5.04, 7.02, 16.43], [-3.39, 3.47, 16.61], [-1.82, 5.72, 17.72], [-0.17, 2.17, 17.91], [-3.57, 7.04, 18.01], [-2.8, 1.61, 18.28], [-3.93, 3.27, 18.38], [-4.48, 5.03, 18.38], [-5.02, 7.4, 19.59], [-2.5, 3.68, 19.63], [-0.96, 5.31, 19.85], [-1.24, 1.58, 19.85], [-2.5, 6.94, 20.07], [-5.02, 3.22, 20.11], [-3.93, 7.35, 21.32], [-4.48, 5.59, 21.32], [-2.8, 1.55, 21.42], [-3.57, 3.58, 21.69], [-0.17, 0.99, 21.79], [-1.82, 4.9, 21.98], [-3.4, 7.2, 23.12], [-5.07, 3.55, 23.31], [-1.6, 1.07, 23.43], [-2.42, 3.07, 23.73], [-1.28, 4.75, 23.72], [-0.74, 6.49, 23.69], [-0.01, 1.41, 24.77], [-2.7, 5.2, 24.97], [-4.29, 6.8, 25.21], [-3.93, 2.96, 25.34], [-2.67, 0.99, 25.73], [-0.16, 4.8, 25.48], [-1.49, 1.61, 27.14], [-0.34, 7.37, 26.77], [-2.6, 3.4, 27.21], [-1.63, 5.4, 26.89], [-4.88, 2.08, 27.36], [-3.64, 6.29, 27.3], [-6.72, 3.15, 7.16], [-5.38, 6.75, 7.06], [-8.56, 3.94, 7.29], [-8.08, 6.14, 7.32], [-9.17, 0.18, 7.69], [-9.25, 1.78, 6.91], [-10.14, 4.49, 8.82], [-7.68, 0.7, 8.93], [-6.22, 2.48, 9.04], [-6.5, 6.09, 8.95], [-7.71, 4.09, 9.35], [-10.2, 0.38, 9.28], [-9.17, 4.48, 10.6], [-9.67, 2.71, 10.56], [-8.02, 6.12, 10.66], [-8.74, 0.71, 10.95], [-5.39, 5.59, 10.99], [-7.04, 2.05, 11.27], [-8.59, 4.29, 12.36], [-10.25, 0.74, 12.54], [-6.85, 5.61, 12.65], [-7.62, 0.18, 12.92], [-6.49, 1.84, 13.01], [-5.94, 3.6, 13.01], [-5.39, 5.97, 14.22], [-7.91, 2.25, 14.27], [-9.46, 3.88, 14.48], [-9.17, 0.15, 14.48], [-7.91, 5.51, 14.7], [-5.39, 1.79, 14.75], [-6.49, 5.92, 15.96], [-5.94, 4.16, 15.96], [-7.62, 0.12, 16.05], [-6.85, 2.15, 16.32], [-10.25, 7.02, 16.43], [-8.59, 3.47, 16.61], [-7.03, 5.72, 17.72], [-5.37, 2.17, 17.91], [-8.78, 7.04, 18.01], [-8.01, 1.61, 18.28], [-9.14, 3.27, 18.38], [-9.69, 5.03, 18.38], [-10.23, 7.4, 19.59], [-7.71, 3.68, 19.63], [-6.17, 5.31, 19.85], [-6.45, 1.58, 19.85], [-7.71, 6.94, 20.07], [-10.23, 3.22, 20.11], [-9.14, 7.35, 21.32], [-9.69, 5.59, 21.32], [-8.01, 1.55, 21.42], [-8.78, 3.58, 21.69], [-5.37, 0.99, 21.79], [-7.03, 4.9, 21.98], [-8.51, 7.12, 23.06], [-10.25, 3.68, 23.31], [-6.81, 1.03, 23.43], [-7.64, 3.04, 23.69], [-6.49, 4.66, 23.72], [-5.94, 6.41, 23.79], [-5.37, 1.31, 25.07], [-7.89, 5.07, 25.04], [-9.43, 6.87, 25.04], [-9.24, 3.0, 25.27], [-7.91, 0.92, 25.52], [-5.36, 4.57, 25.51], [-6.55, 1.31, 26.88], [-6.13, 6.88, 26.89], [-7.74, 2.84, 27.18], [-6.85, 4.83, 26.95], [-10.41, 2.81, 27.34], [-8.46, 6.18, 27.71], [-4.15, 4.74, 39.17], [-3.86, 6.37, 38.05], [-4.22, 4.84, 36.5], [-3.92, 6.45, 35.15], [-4.23, 4.85, 33.72], [-3.94, 6.46, 32.26], [-4.15, 4.85, 30.95], [-3.79, 6.28, 29.11], [-6.05, 2.71, 39.17], [-5.75, 4.34, 38.05], [-6.11, 2.8, 36.5], [-5.82, 4.42, 35.15], [-6.12, 2.82, 33.72], [-5.79, 4.41, 32.29], [-6.13, 2.76, 30.87], [-5.8, 4.5, 29.63], [-5.1, 7.45, 39.17], [-4.81, 1.62, 38.05], [-5.16, 0.09, 36.5], [-4.87, 1.71, 35.15], [-5.18, 0.12, 33.72], [-4.85, 1.69, 32.26], [-5.16, 0.14, 30.91], [-4.91, 1.78, 29.32], [-8.89, 3.38, 39.17], [-8.59, 5.01, 38.05], [-8.95, 3.48, 36.5], [-8.66, 5.09, 35.15], [-8.95, 3.48, 33.74], [-8.63, 5.05, 32.36], [-8.96, 3.47, 30.9], [-8.67, 5.17, 29.54], [-7.94, 0.67, 39.17], [-7.65, 2.3, 38.05], [-8.01, 0.77, 36.5], [-7.71, 2.38, 35.15], [-8.0, 0.79, 33.72], [-7.69, 2.35, 32.26], [-7.98, 0.81, 30.92], [-7.69, 2.42, 29.27], [-6.99, 5.42, 39.17], [-6.7, 7.05, 38.05], [-7.06, 5.51, 36.5], [-6.76, 7.13, 35.15], [-7.05, 5.53, 33.73], [-6.74, 7.16, 32.21], [-7.09, 5.51, 30.99], [-6.92, 7.14, 28.85], [-1.31, 4.06, 39.17], [-1.02, 5.69, 38.05], [-1.38, 4.16, 36.5], [-1.08, 5.77, 35.15], [-1.38, 4.16, 33.74], [-1.06, 5.74, 32.33], [-1.35, 4.07, 30.94], [-1.02, 5.77, 29.66], [-0.36, 1.35, 39.17], [-0.07, 2.98, 38.05], [-0.43, 1.45, 36.5], [-0.13, 3.06, 35.15], [-0.44, 1.46, 33.74], [-0.12, 3.03, 32.31], [-0.42, 1.46, 30.97], [-10.42, 2.95, 29.33], [-9.83, 6.09, 39.17], [-9.54, 0.27, 38.05], [-9.9, 6.19, 36.5], [-9.6, 0.35, 35.15], [-9.91, 6.2, 33.75], [-9.55, 0.36, 32.23], [-9.84, 6.15, 31.07], [-9.87, 0.02, 28.51], [-3.2, 2.03, 39.17], [-2.91, 3.66, 38.05], [-3.27, 2.13, 36.5], [-2.97, 3.74, 35.15], [-3.28, 2.14, 33.72], [-2.96, 3.72, 32.28], [-3.29, 2.15, 30.87], [-2.8, 3.6, 29.27], [-2.26, 6.77, 39.17], [-1.96, 0.95, 38.05], [-2.32, 6.87, 36.5], [-2.03, 1.03, 35.15], [-2.34, 6.88, 33.73], [-2.01, 1.04, 32.31], [-2.34, 6.85, 31.0], [-2.03, 0.95, 29.48]], "relaxed_positions_A": [[-1.51, 3.15, 7.16], [-0.17, 6.75, 7.06], [-3.35, 3.94, 7.29], [-2.87, 6.14, 7.32], [-3.96, 0.18, 7.69], [-4.04, 1.78, 6.91], [-4.93, 4.49, 8.82], [-2.47, 0.7, 8.93], [-1.01, 2.48, 9.04], [-1.29, 6.09, 8.95], [-2.5, 4.09, 9.35], [-4.99, 0.38, 9.28], [-3.96, 4.48, 10.6], [-4.46, 2.71, 10.56], [-2.81, 6.12, 10.66], [-3.53, 0.71, 10.95], [-0.18, 5.59, 10.99], [-1.83, 2.05, 11.27], [-3.39, 4.29, 12.36], [-5.04, 0.74, 12.54], [-1.64, 5.61, 12.65], [-2.41, 0.18, 12.92], [-1.28, 1.84, 13.01], [-0.73, 3.6, 13.01], [-0.19, 5.97, 14.22], [-2.7, 2.25, 14.27], [-4.25, 3.88, 14.48], [-3.97, 0.15, 14.48], [-2.7, 5.51, 14.7], [-0.19, 1.79, 14.75], [-1.28, 5.92, 15.96], [-0.73, 4.16, 15.96], [-2.41, 0.12, 16.05], [-1.64, 2.15, 16.32], [-5.04, 7.02, 16.43], [-3.39, 3.47, 16.61], [-1.82, 5.72, 17.72], [-0.17, 2.17, 17.91], [-3.57, 7.04, 18.01], [-2.8, 1.61, 18.28], [-3.93, 3.27, 18.38], [-4.48, 5.03, 18.38], [-5.02, 7.4, 19.59], [-2.5, 3.68, 19.63], [-0.96, 5.31, 19.85], [-1.24, 1.58, 19.85], [-2.5, 6.94, 20.07], [-5.02, 3.22, 20.11], [-3.93, 7.35, 21.32], [-4.48, 5.59, 21.32], [-2.8, 1.55, 21.42], [-3.57, 3.58, 21.69], [-0.17, 0.99, 21.79], [-1.82, 4.9, 21.98], [-3.41, 7.2, 23.11], [-5.06, 3.54, 23.27], [-1.6, 1.06, 23.44], [-2.42, 3.07, 23.71], [-1.27, 4.73, 23.73], [-0.75, 6.49, 23.7], [-0.0, 1.38, 24.73], [-2.71, 5.2, 24.96], [-4.33, 6.79, 25.22], [-3.95, 2.96, 25.31], [-2.69, 1.01, 25.67], [-0.18, 4.76, 25.47], [-1.52, 1.63, 27.09], [-0.36, 7.33, 26.74], [-2.59, 3.39, 27.13], [-1.66, 5.39, 26.86], [-4.94, 2.15, 27.29], [-3.64, 6.27, 27.24], [-6.72, 3.15, 7.16], [-5.38, 6.75, 7.06], [-8.56, 3.94, 7.29], [-8.08, 6.14, 7.32], [-9.17, 0.18, 7.69], [-9.25, 1.78, 6.91], [-10.14, 4.49, 8.82], [-7.68, 0.7, 8.93], [-6.22, 2.48, 9.04], [-6.5, 6.09, 8.95], [-7.71, 4.09, 9.35], [-10.2, 0.38, 9.28], [-9.17, 4.48, 10.6], [-9.67, 2.71, 10.56], [-8.02, 6.12, 10.66], [-8.74, 0.71, 10.95], [-5.39, 5.59, 10.99], [-7.04, 2.05, 11.27], [-8.59, 4.29, 12.36], [-10.25, 0.74, 12.54], [-6.85, 5.61, 12.65], [-7.62, 0.18, 12.92], [-6.49, 1.84, 13.01], [-5.94, 3.6, 13.01], [-5.39, 5.97, 14.22], [-7.91, 2.25, 14.27], [-9.46, 3.88, 14.48], [-9.17, 0.15, 14.48], [-7.91, 5.51, 14.7], [-5.39, 1.79, 14.75], [-6.49, 5.92, 15.96], [-5.94, 4.16, 15.96], [-7.62, 0.12, 16.05], [-6.85, 2.15, 16.32], [-10.25, 7.02, 16.43], [-8.59, 3.47, 16.61], [-7.03, 5.72, 17.72], [-5.37, 2.17, 17.91], [-8.78, 7.04, 18.01], [-8.01, 1.61, 18.28], [-9.14, 3.27, 18.38], [-9.69, 5.03, 18.38], [-10.23, 7.4, 19.59], [-7.71, 3.68, 19.63], [-6.17, 5.31, 19.85], [-6.45, 1.58, 19.85], [-7.71, 6.94, 20.07], [-10.23, 3.22, 20.11], [-9.14, 7.35, 21.32], [-9.69, 5.59, 21.32], [-8.01, 1.55, 21.42], [-8.78, 3.58, 21.69], [-5.37, 0.99, 21.79], [-7.03, 4.9, 21.98], [-8.53, 7.12, 23.06], [-10.24, 3.67, 23.29], [-6.82, 1.03, 23.43], [-7.64, 3.03, 23.67], [-6.48, 4.65, 23.72], [-5.96, 6.42, 23.77], [-5.35, 1.3, 25.0], [-7.9, 5.05, 25.02], [-9.44, 6.85, 25.04], [-9.23, 2.97, 25.26], [-7.92, 0.92, 25.45], [-5.36, 4.57, 25.46], [-6.57, 1.31, 26.84], [-6.1, 6.86, 26.75], [-7.73, 2.85, 27.1], [-6.83, 4.8, 26.91], [-10.4, 2.71, 27.29], [-8.46, 6.1, 27.63], [-4.17, 4.71, 39.15], [-3.88, 6.34, 38.03], [-4.24, 4.81, 36.48], [-3.94, 6.42, 35.12], [-4.26, 4.81, 33.69], [-3.94, 6.4, 32.2], [-3.98, 4.83, 30.7], [-3.86, 6.31, 29.06], [-6.06, 2.68, 39.15], [-5.77, 4.31, 38.03], [-6.13, 2.77, 36.48], [-5.84, 4.39, 35.12], [-6.11, 2.79, 33.7], [-5.84, 4.41, 32.25], [-6.13, 2.74, 30.85], [-5.78, 4.5, 29.66], [-5.12, 7.42, 39.15], [-4.83, 1.59, 38.03], [-5.18, 0.06, 36.48], [-4.89, 1.68, 35.12], [-5.18, 0.07, 33.69], [-4.86, 1.65, 32.25], [-5.17, 0.1, 30.89], [-4.99, 1.72, 29.31], [-8.91, 3.35, 39.15], [-8.61, 4.98, 38.03], [-8.97, 3.45, 36.48], [-8.68, 5.06, 35.12], [-8.97, 3.46, 33.71], [-8.66, 5.05, 32.33], [-8.98, 3.48, 30.87], [-8.7, 5.18, 29.5], [-7.96, 0.64, 39.15], [-7.67, 2.27, 38.03], [-8.02, 0.74, 36.48], [-7.73, 2.35, 35.12], [-8.01, 0.76, 33.7], [-7.71, 2.35, 32.27], [-8.01, 0.85, 30.96], [-7.74, 2.31, 29.34], [-7.01, 5.39, 39.15], [-6.72, 7.02, 38.03], [-7.08, 5.48, 36.48], [-6.78, 7.1, 35.12], [-7.07, 5.5, 33.71], [-6.76, 7.13, 32.2], [-7.14, 5.52, 30.96], [-6.8, 7.11, 28.71], [-1.33, 4.03, 39.15], [-1.04, 5.66, 38.03], [-1.4, 4.13, 36.48], [-1.1, 5.74, 35.12], [-1.42, 4.14, 33.69], [-1.09, 5.72, 32.27], [-1.35, 4.03, 30.85], [-1.05, 5.79, 29.64], [-0.38, 1.32, 39.15], [-0.09, 2.95, 38.03], [-0.45, 1.42, 36.48], [-0.15, 3.03, 35.12], [-0.45, 1.42, 33.7], [-0.14, 3.02, 32.27], [-0.43, 1.46, 30.95], [-10.39, 2.85, 29.33], [-9.85, 6.06, 39.15], [-9.56, 0.24, 38.03], [-9.92, 6.16, 36.48], [-9.62, 0.32, 35.12], [-9.94, 6.17, 33.71], [-9.58, 0.34, 32.23], [-9.85, 6.17, 31.02], [-9.86, -0.05, 28.48], [-3.22, 2.0, 39.15], [-2.93, 3.63, 38.03], [-3.29, 2.1, 36.48], [-2.99, 3.71, 35.12], [-3.29, 2.11, 33.7], [-2.98, 3.71, 32.22], [-3.32, 2.12, 30.86], [-2.82, 3.62, 29.25], [-2.28, 6.74, 39.15], [-1.98, 0.92, 38.03], [-2.34, 6.84, 36.48], [-2.05, 1.0, 35.12], [-2.34, 6.84, 33.7], [-2.04, 1.02, 32.29], [-2.37, 6.88, 30.95], [-2.05, 0.99, 29.45]], "largest_force_eV_per_A": 0.301}, "notes_on_the_results": {"warnings": ["The crystals have begun to react or mix, and the values include that. These atoms have lost at least half of their shortest bonds to their own crystal, and are bonded to the other: 1 O of Lu₂WO₆ (from Lu to W) and 1 W of WN (from N to O).", "Relaxation hadn't settled in the joined cell (0.30 eV/Å)."]}, "run_times": ["structure search with the learned potential PET-MAD and D3 (232 atoms): 949 s on 16 vCPUs (AMD EPYC).", "r²SCAN+rVV10 potentials and edges of a bulk crystal in our DFT code (36 atoms): 31 s on 16 vCPUs (AMD EPYC).", "HSE06 band edges of a bulk crystal in our DFT code (36 atoms): 98 s on 60 vCPUs (AMD EPYC).", "r²SCAN+rVV10 relaxation of a slab in our DFT code, 9 runs (144 to 232 atoms): 598 to 7,181 s each on 16 vCPUs (AMD EPYC, Intel Xeon).", "r²SCAN+rVV10 single point of a slab in our DFT code, 3 runs (232 atoms): 1,369 to 2,041 s each on 60 vCPUs (Intel Xeon).", "r²SCAN+rVV10 single point of a slab in our DFT code, 2 runs (144 atoms): 698 to 828 s each on 16 vCPUs (AMD EPYC).", "r²SCAN+rVV10 relaxation of a slab in our DFT code, 2 runs (88 atoms): 97 to 114 s each on 16 vCPUs (AMD EPYC, Intel Xeon).", "r²SCAN+rVV10 single point of a slab in our DFT code, 2 runs (88 atoms): 57 to 81 s each on 16 vCPUs (AMD EPYC)."]}